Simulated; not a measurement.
{"film": "amorphous In–Ga–Zn oxide (In:Ga:Zn = 1:2:1)", "defect": "an oxygen vacancy", "series": "Oxygen vacancies in amorphous In–Ga–Zn oxide (In:Ga:Zn = 1:2:1), from site to site", "method": "Plane-wave PAW DFT in our DFT code, at the one k-point (¼, ¼, ¼) and at the film's own fixed lattice. r²SCAN found the structures, with the middle of a smooth cutoff at 330 eV in the searches and then at 540 eV. HSE06, DD-PBE0 and HISS are single points at those structures, at 510 eV. DD-PBE0 has 1/ε∞ = 0.287 of exact exchange, by the film's calculated ε∞, and HISS is a double range-separated hybrid. An even number of electrons was relaxed without spin, and then tested for a lower magnetic state in r²SCAN, but in the hybrids only at saddles with a narrow gap. \"HSE06, relaxed\" is no single point, but has each structure converged again in HSE06. At each charge DFT relaxed starting structures about the site, and for a full shell that stayed there a learned potential proposed more. The lowest form at the site was taken, which needn't be the lowest in the cell. Where hops were searched, it then settled, step by step, into any lower minimum that it reaches with its electrons kept, either over less than 0.2 eV or, if that minimum is no hop away, by a way no higher than its lowest hop. Values are for the settled form unless they say otherwise. A vacancy lies at that O site of the perfect film which is left over when all O are matched to those by the least movement, so it can move while trapped electrons stay on some of the same metals. An ionised one often settles at another site, and its main level then includes that move. Annealing, which wasn't done, would let an ionised one find lower sites and the glass close up further about it, and so raise its levels. A hop moves an O or H by over 1.5 Å to another site, or changes what an H is bonded to. It keeps any trapped electrons at every minimum and saddle on its way, and in r²SCAN has a barrier back of at least 0.15 eV. Its barrier is r²SCAN's highest saddle over the start, with no zero-point energy or correction for images. Where it has several, those within 0.1 eV of that one were tested too, and some lower ones, as where its prefactor is large. Its rate adds the waiting time over any of them that lengthens the wait by a quarter or more in some method. An untested one may still be the slowest. A rate is along that one way, and counts no time in any minimum but the start. A hop's end may fall further. A single hop may be undone, so these aren't the activation energies of diffusion. Climbing-image nudged elastic bands (NEBs) ran towards the likeliest neighbouring minima. A saddle was sought at each hump, and any that converged was relaxed down both sides, until saddles, or NEBs with no hump, joined the two ends, or a few rounds had run. The lowest hops found are given, with each sort of end in turn. Rates are from harmonic transition-state theory with quantum modes and no thermal expansion, times Skodje and Truhlar's tunnelling factor for a parabolic barrier. A prefactor is one saddle's rate divided by exp(−barrier/kT), so it includes the zero-point energy, which the barrier leaves out. Every method's rate has r²SCAN's prefactor, in which any other mode within 15 cm⁻¹ of zero counts as 15. The modes are the whole cell's, at the lower cutoff. Structures and charges are r²SCAN's. In, Ga and Zn count as bonded to O within 2.65, 2.35 and 2.5 Å, and to H within 2.45, 2.2 and 2.25. A bond to O is broken or made if it passes that by 0.15 Å on both sides. Coordinates are in Å from the O, the vacant site, the H or the middle of two H.", "film's_making": "The film is modelled by 8 cubic, periodic and stoichiometric cells of 171 atoms, with no surface and no hydrogen of their own. A learned potential cooled each from a melt, at 10 K/ps from 1,900 to 700 K, at no pressure. r²SCAN relaxed the cells to zero pressure, though a cube keeps a shear stress of about 1 GPa, and aged them: it put a vacancy (neutral, and +2) or a proton at each O, or a hydride beside each metal atom, relaxed, undid that and relaxed again, and kept any form that was over 0.04 eV lower with no O–O or metal–metal bond. A wider search can still find lower ones. A sputtered or ALD film isn't made so, and its structure may differ.", "known_errors": "At 34 sites r²SCAN's search was repeated with twice the effort and another seed. Of their 50 lowest barriers, 37 stayed within 0.05 eV. The rest moved by a median of 24%, and three several-fold, mostly as the defect began in another form. At the full cutoff and with opposite finite differences, 12 hops' r²SCAN prefactors moved by 0.08 of a decade (root mean square; 20%), but the harmonic approximation itself wasn't tested. Converged again in cells eight times as large, in r²SCAN at the lower cutoff, 61 barriers moved by 0.10 eV (root mean square; 12% of their mean), and most where the defect rearranges the film widely. Nine more had saddles whose filled level lay over r²SCAN's conduction edge or within 0.3 eV of it, and at least four of those ionised. Even with their electrons kept at the defect, the nine fell by 25% on average (17% in HSE06 at those structures), and two by over 75%. At the same structures, 31 r²SCAN barriers differed in VASP by 0.05 eV (root mean square; 6%). Against the RPA at the same structures, 36 barriers of defects with H were on average 12% lower in r²SCAN, and 7 to 8% in HSE06 and DD-PBE0, while HISS's scattered by 12%. For 24 of bare vacancies, the root mean square difference was 5% in HSE06 and DD-PBE0, 10% in r²SCAN and 14% in HISS. ", "lab_check": "We found no measured barrier or rate that is known to be this defect's, so these values are unchecked. Models of films' anneals and transistors' drift that were built on like calculations have missed their tests against measurements.", "cell": {"atoms": "In18 Ga36 Zn18 O99", "side_Å": 12.81, "film's_density_g/cm³": 5.66}, "site": "cell 7, site 89 (In2Ga), an O that was chosen at random, apart from its cell's others", "charges": [{"charge": "+2", "start": {"vacant_O_site_in_the_perfect_film": {"its_metals_(and_how_many_O_each_has)": "Ga at 1.82 Å (4 O), In at 2.11 Å (5 O), In at 2.16 Å (6 O)", "Bader_charge_e": -1.29, "electron's_potential_energy_over_the_mean_at_O_eV": 0.06}}, "search": "11 relaxations at neighbouring places, 16 NEBs and 15 saddles", "hops": [{"hop": "the vacancy moves", "saddles_on_the_way": 1, "film's_change": {"furthest_move": "O by 1.56 Å", "move_over_0.5_Å": "1 O, 1 Ga and 1 Zn", "bonds_broken": "1 In–O, 1 Ga–O and 1 Zn–O", "bonds_made": "1 In–O and 2 Ga–O"}, "saddle": {"its_unstable_mode_moves_most": "O", "moving_O's_metals": "Ga at 1.86 Å (4 O), Zn at 1.99 Å (4 O)", "atoms_within_3.5_Å_of_the_moving_O_xyz": "O 0.00 0.00 0.00; Ga 1.04 -0.83 -1.31; Zn 0.67 -0.07 1.87; Zn 1.50 1.88 -0.82; O 1.30 0.68 -2.29; In -2.73 -0.25 -0.03; O -2.18 0.40 1.80; O 2.31 -1.81 -0.49; In -1.20 2.25 1.69; O -2.11 2.54 -0.23; O 0.46 1.64 2.92; O 2.69 0.02 2.07", "imaginary_wavenumber_cm⁻¹": 123}, "end": {"metals_about_the_emptied_site": "InGaZn2"}, "end_over_the_start_eV": {"r²SCAN": -0.01, "HSE06": 0.02, "DD-PBE0": 0.06, "HISS": 0.12}, "barrier_eV": {"r²SCAN": 0.25, "HSE06": 0.3, "DD-PBE0": 0.35, "HISS": 0.45, "HSE06, relaxed": 0.29}, "barrier's_range_across_methods": {"eV": 0.2, "percent_of_their_mean": 62}, "zero-point_change_eV": -0.07, "rates": {"100 °C": {"prefactor_THz": 180.0, "log10_of_the_rate_per_second": {"r²SCAN": 11.0, "HSE06": 10.3, "DD-PBE0": 9.6, "HISS": 8.2, "HSE06, relaxed": 10.3}, "range_in_decades": 2.7}, "250 °C": {"prefactor_THz": 140.0, "log10_of_the_rate_per_second": {"r²SCAN": 11.8, "HSE06": 11.3, "DD-PBE0": 10.8, "HISS": 9.8, "HSE06, relaxed": 11.3}, "range_in_decades": 1.9}, "400 °C": {"prefactor_THz": 130.0, "log10_of_the_rate_per_second": {"r²SCAN": 12.3, "HSE06": 11.9, "DD-PBE0": 11.5, "HISS": 10.8, "HSE06, relaxed": 11.9}, "range_in_decades": 1.5}}, "notes": ["At the end, relaxing in HSE06 led to another structure, with a move of 1.6 Å, so that has no value."]}, {"hop": "the vacancy moves", "saddles_on_the_way": 1, "film's_change": {"furthest_move": "O by 2.50 Å", "move_over_0.5_Å": "2 O, 1 Zn and 1 Ga", "bonds_broken": "1 In–O, 2 Ga–O and 2 Zn–O", "bonds_made": "1 In–O, 2 Ga–O and 1 Zn–O"}, "saddle": {"its_unstable_mode_moves_most": "O", "moving_O's_metals": "Zn at 2.01 Å (5 O), In at 2.13 Å (5 O), Ga at 2.23 Å (5 O)", "atoms_within_3.5_Å_of_the_moving_O_xyz": "O 0.00 0.00 0.00; Zn -1.04 -0.32 1.70; In -0.60 0.63 -1.95; Ga 1.54 -1.30 0.98; O 0.66 -0.70 2.47; Ga 1.44 2.34 0.20; O 1.60 0.97 -2.06; O -2.66 0.58 1.13; In -1.06 -2.80 -0.23; O 2.68 1.19 0.80; O 2.69 -1.34 -0.49; O 0.15 -2.51 -1.89; O -2.79 0.70 -1.63; O 0.71 -3.09 0.94; O -1.70 -2.29 1.82; Zn 3.19 0.52 -1.02", "imaginary_wavenumber_cm⁻¹": 164}, "end": {"metals_about_the_emptied_site": "In2GaZn"}, "end_over_the_start_eV": {"r²SCAN": -2.01, "HSE06": -2.05, "DD-PBE0": -2.05, "HISS": -2.12, "HSE06, relaxed": -2.04}, "barrier_eV": {"r²SCAN": 0.44, "HSE06": 0.54, "DD-PBE0": 0.59, "HISS": 0.73, "HSE06, relaxed": 0.53}, "barrier's_range_across_methods": {"eV": 0.29, "percent_of_their_mean": 51}, "zero-point_change_eV": -0.06, "rates": {"100 °C": {"prefactor_THz": 130.0, "log10_of_the_rate_per_second": {"r²SCAN": 8.1, "HSE06": 6.9, "DD-PBE0": 6.1, "HISS": 4.2, "HSE06, relaxed": 6.9}, "range_in_decades": 3.9}, "250 °C": {"prefactor_THz": 100.0, "log10_of_the_rate_per_second": {"r²SCAN": 9.7, "HSE06": 8.8, "DD-PBE0": 8.3, "HISS": 7.0, "HSE06, relaxed": 8.9}, "range_in_decades": 2.8}, "400 °C": {"prefactor_THz": 92.0, "log10_of_the_rate_per_second": {"r²SCAN": 10.6, "HSE06": 9.9, "DD-PBE0": 9.5, "HISS": 8.5, "HSE06, relaxed": 10.0}, "range_in_decades": 2.2}}}, {"hop": "the vacancy moves", "saddles_on_the_way": 1, "at_the_highest": "a rearrangement on the way", "film's_change": {"furthest_move": "O by 2.64 Å", "move_over_0.5_Å": "5 O, 1 Zn, 1 In and 1 Ga", "bonds_broken": "3 In–O, 3 Ga–O and 2 Zn–O", "bonds_made": "2 In–O, 2 Ga–O and 2 Zn–O"}, "saddle": {"its_unstable_mode_moves_most": "O", "moving_O's_metals": "Zn at 1.87 Å (4 O), Zn at 2.03 Å (5 O), In at 2.08 Å (4 O), Ga at 2.32 Å (5 O)", "atoms_within_3.5_Å_of_the_moving_O_xyz": "O 0.00 0.00 0.00; Zn 1.51 -1.05 0.36; Zn -0.70 -0.95 1.65; In 0.05 2.08 0.05; Ga -0.88 -1.67 -1.35; O 0.10 -2.65 0.15; O -0.23 -0.42 -2.66; O -2.55 -0.77 1.14; O -2.05 2.14 0.34; O 0.92 -0.64 2.82; O 2.34 -1.68 -1.37; O 0.78 2.58 1.87; O -0.55 2.81 -1.83; Ga -2.83 1.02 1.58", "imaginary_wavenumber_cm⁻¹": 38}, "end": {"metals_about_the_emptied_site": "InGa2Zn"}, "end_over_the_start_eV": {"r²SCAN": -2.95, "HSE06": -3.14, "DD-PBE0": -3.2, "HISS": -3.48, "HSE06, relaxed": -3.14}, "barrier_eV": {"r²SCAN": 0.45, "HSE06": 0.47, "DD-PBE0": 0.51, "HISS": 0.62, "HSE06, relaxed": 0.46}, "barrier's_range_across_methods": {"eV": 0.17, "percent_of_their_mean": 34}, "zero-point_change_eV": -0.04, "rates": {"100 °C": {"prefactor_THz": 110.0, "log10_of_the_rate_per_second": {"r²SCAN": 7.9, "HSE06": 7.7, "DD-PBE0": 7.2, "HISS": 5.7, "HSE06, relaxed": 7.8}, "range_in_decades": 2.3}, "250 °C": {"prefactor_THz": 92.0, "log10_of_the_rate_per_second": {"r²SCAN": 9.6, "HSE06": 9.5, "DD-PBE0": 9.1, "HISS": 8.0, "HSE06, relaxed": 9.5}, "range_in_decades": 1.6}, "400 °C": {"prefactor_THz": 86.0, "log10_of_the_rate_per_second": {"r²SCAN": 10.6, "HSE06": 10.4, "DD-PBE0": 10.1, "HISS": 9.3, "HSE06, relaxed": 10.5}, "range_in_decades": 1.3}}}]}, {"charge": "0", "start": {"vacant_O_site_in_the_perfect_film": {"its_metals_(and_how_many_O_each_has)": "Ga at 1.82 Å (4 O), In at 2.11 Å (5 O), In at 2.16 Å (6 O)", "Bader_charge_e": -1.29, "electron's_potential_energy_over_the_mean_at_O_eV": 0.06}, "trapped_electrons": {"of_the_highest_filled_level": "Ga with 3 O has 14% (and gains 0.59 e), Zn with 3 O has 14% (and gains 0.50 e)", "closest_of_those_metals": "Ga–Zn at 2.51 Å, against 3.90 in the perfect film"}}, "search": "12 relaxations at neighbouring places, 19 NEBs and 18 saddles", "ionising": "It can give electrons to the conduction band. In r²SCAN the lowest such way found has its top 1.24 eV over the start. That is only an upper bound, and has no rate, since the band lies well over its true edge at this k-point. That way is lower than any hop that was found at this charge, so in r²SCAN it would probably ionise first.", "hops": [{"hop": "the vacancy moves", "saddles_on_the_way": 3, "at_the_highest": "a rearrangement on the way", "film's_change": {"furthest_move": "O by 3.14 Å", "move_over_0.5_Å": "2 O and 2 Zn", "bonds_broken": "1 In–O and 1 Ga–O", "bonds_made": "1 In–O, 1 Ga–O and 1 Zn–O"}, "saddle": {"its_unstable_mode_moves_most": "O", "moving_O's_metals": "In at 1.98 Å (4 O), In at 2.03 Å (5 O)", "atoms_within_3.5_Å_of_the_moving_O_xyz": "O 0.00 0.00 0.00; In -0.15 -0.85 1.78; In 0.22 0.42 -1.97; Ga 2.60 -0.73 0.64; O 0.52 2.29 1.67; O 1.18 2.23 -1.47; O -0.58 -2.86 -0.90; O 1.68 -1.02 -2.36; O -2.19 -0.42 2.12; Ga 1.34 2.94 0.17; O -1.18 -0.90 -2.91; Ga -3.25 -0.17 0.67; In 1.65 -2.84 -1.09; Ga -2.01 -2.14 -1.86; O -3.20 -0.99 -0.92", "imaginary_wavenumber_cm⁻¹": 163}, "end": {"trapped_electrons": {"of_the_highest_filled_level": "Ga with 3 O has 24% (and gains 0.70 e), In with 4 O has 17% (and gains 0.50 e)", "closest_of_those_metals": "Ga–In at 2.83 Å, against 3.54 in the perfect film"}, "metals_about_the_emptied_site": "In2Ga"}, "end_over_the_start_eV": {"r²SCAN": -0.23, "HSE06": -0.18, "DD-PBE0": -0.17, "HISS": -0.12, "HSE06, relaxed": -0.16}, "barrier_eV": {"r²SCAN": 2.1, "HSE06": 2.07, "DD-PBE0": 2.08, "HISS": 2.2, "HSE06, relaxed": 2.08}, "barrier's_range_across_methods": {"eV": 0.13, "percent_of_their_mean": 6}, "zero-point_change_eV": -0.05, "other_saddles_that_slow_it": [{"over_r²SCAN's_highest_eV": {"r²SCAN": -0.23, "HSE06": 0.06, "DD-PBE0": 0.25, "HISS": 0.49}, "imaginary_wavenumber_cm⁻¹": 99, "zero-point_change_eV": -0.1, "prefactor_THz": {"100 °C": 1300.0, "250 °C": 980.0, "400 °C": 860.0}}], "rates": {"100 °C": {"prefactor_THz": 120.0, "log10_of_the_rate_per_second": {"DD-PBE0": -16.3}}, "250 °C": {"prefactor_THz": 110.0, "log10_of_the_rate_per_second": {"DD-PBE0": -7.5}}, "400 °C": {"prefactor_THz": 110.0, "log10_of_the_rate_per_second": {"DD-PBE0": -2.6}}}, "notes": ["Its rates count the other saddle given too, while the barrier and the prefactor beside them are those of r²SCAN's highest alone. A height over it is from single points at both saddles, as the search left them, with spin tested only at a narrow gap.", "It has no rate in r²SCAN, HSE06, HISS and relaxed HSE06, where at another of its saddles the highest filled level lies over the conduction edge or within 0.3 eV of it."]}]}], "note_on_the_runs": "A run of rough relaxations has up to four, with the time of all and the steps of the longest.", "run_times": ["rough r²SCAN relaxations of a search, in our DFT code, 6 runs (170 atoms): 265 to 550 s each on 8 vCPUs (AMD EPYC).", "rough r²SCAN bands, with their saddles and descents, in our DFT code, 35 runs (170 atoms): 80 to 1,087 s each on 8 vCPUs (AMD EPYC, Intel Xeon).", "r²SCAN saddle search and single point, in our DFT code, 5 runs (170 atoms): 270 to 393 s each on 8 vCPUs (AMD EPYC).", "single points in HSE06, DD-PBE0, HISS, with the search for lower states, in our DFT code, 8 runs (170 atoms): 37 to 58 s each on one H200.", "HSE06 saddle search and single point, in our DFT code, 4 runs (170 atoms): 26 to 34 s each on one H200.", "r²SCAN relaxation and single point, in our DFT code, 4 runs (170 atoms): 203 to 263 s each on 8 vCPUs (AMD EPYC).", "HSE06 relaxation and single point, in our DFT code, 4 runs (170 atoms): 21 to 25 s each on one H200.", "the whole cell's rough r²SCAN force constants, by finite differences, in our DFT code, 6 runs (170 atoms): 162 to 199 s each on one H200.", "the whole cell's rough r²SCAN force constants, by finite differences, in our DFT code (170 atoms): 185 s on one H100.", "single points in r²SCAN, HSE06, DD-PBE0, HISS, with the search for lower states, in our DFT code, 3 runs (170 atoms): 43 to 303 s each on one H100."]}